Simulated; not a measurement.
{"formula": "Ag5MgSbO6", "space_group": "P-31c", "property": "lattice thermal conductivity", "of": {"temperature_K": 300}, "method": {"name": "the phonons' Boltzmann equation with three-phonon, four-phonon and isotope scattering, and wave-like tunnelling between branches, on forces from r²SCAN", "program": "The DFT code, phono3py 4.13 and FourPhonon 1.3, with our own scripts for the force constants", "known_error": "In our test of r²SCAN near 300 K on 44 crystals that are bonded in three dimensions, it lay typically 13% above single crystals' measured values and 50% above polycrystals', and one in ten was off by a factor of 2."}, "notes": ["The crystal is taken as perfectly ordered, and any mixing of its elements on one kind of site, as in a solid solution, would usually lower the conductivity, and greatly if their masses differ widely.", "The conductivity is a mean over directions, for the perfect lattice as it is at 0 K, whether or not that survives to this temperature.", "The force constants were fitted to the forces in 54 randomly displaced supercells, with Born charges found by perturbation theory with r²SCAN.", "The strongest bonds set the cubic forces' share, which says little of a loosely held atom.", "The carriers' medians are weighted by the heat that each mode carries, and that of the free path needn't be the product of the other two. These medians follow whichever modes still carry the heat, so more scattering can raise them.", "Branches are counted from the lowest at each wavevector.", "The phonons' mesh has 243 wavevectors, and a listed mode's share of the heat is that of all its equivalent wavevectors together. The modes nearest Γ also stand for the longer waves that the mesh misses, so their shares, and those of the lowest frequencies, depend on the mesh. The four-phonon rates are sampled at random, so the lifetime and share of a mode that is scattered mostly that way can be far off.", "Tunnelling between branches is in the conductivity, and is left out of the shares of the heat and of the medians.", "An element's sites are numbered in the order in which the structure lists them.", "Wavevectors q are in the reciprocal axes of the conventional cell.", "The values leave out spin–orbit coupling.", "The remaining notes are on the crystal's structure and ground state.", "r²SCAN puts Cu's and Ag's filled d levels too high, so such a compound's gap is typically 0.8 to 1.5 eV too narrow, and can close."], "caution": "The crystal's structure or ground state is in some doubt; see the notes after the results.", "structure": {"cell": {"a": 5.649, "c": 12.541}, "sites": [["Ag", "4e", 0, 0, 0.1146], ["Ag", "6g", 0.5, 0, 0], ["Mg", "2c", "1/3", "2/3", 0.25], ["Sb", "2d", "2/3", "1/3", 0.25], ["O", "12i", 0.0147, 0.3981, 0.6615]], "relaxed_in": "r²SCAN", "starting_structure": "a guess, made by putting other elements into another crystal's structure, and relaxing or resizing it with learned potentials"}, "values": {"conductivity_W_per_m_K": 2.3, "conductivity_by_axis_W_per_m_K": {"a": 1.9, "b": 1.9, "c": 3.1}, "isotopically_pure_conductivity_W_per_m_K": 2.3, "conductivity_in_100_nm_grains_W_per_m_K": 2.0, "conductivity_by_axis_within_one_100_nm_grain_W_per_m_K": {"a": 1.6, "b": 1.6, "c": 2.7}, "frequency_below_which_heat_is_carried_in_100_nm_grains_cm-1": {"50%": 67, "90%": 320}, "percent_of_heat_by_the_lowest_three_branches_in_100_nm_grains": 23, "lattice_thermal_diffusivity_mm2_per_s": 0.89, "isochoric_heat_capacity_MJ_per_m3_K": 2.58, "heat_carriers": {"median_free_path_nm": 8.4, "median_speed_km_per_s": 1.7, "median_lifetime_ps": 4.7, "percent_of_heat_capacity_that_carries_half_the_heat": 1.7}, "frequency_below_which_heat_is_carried_cm-1": {"50%": 66, "90%": 286}, "percent_of_heat_by_frequency_cm-1": {"0 to 50": 35, "50 to 100": 34, "100 to 150": 15, "150 to 200": 3, "200 to 250": 1, "250 to 300": 3, "300 to 350": 2, "350 to 400": 1, "400 to 450": 1, "over 450": 5}, "percent_of_heat_by_branch": {"1": 16, "2": 5, "3": 8, "4": 4, "5": 6, "6": 3, "7 to 78": 57}, "modes_that_carry_the_most_heat": [{"branch": 1, "at": "q = (1/9, 0, 0)", "equivalent_wavevectors": 6, "frequency_cm-1": 11, "speed_km_per_s": 1.6, "lifetime_ps": 86, "percent_of_heat": 5.1}, {"branch": 1, "at": "q = (1/9, 0, 1/3)", "equivalent_wavevectors": 12, "frequency_cm-1": 22, "speed_km_per_s": 2.0, "lifetime_ps": 22, "percent_of_heat": 4.5}, {"branch": 3, "at": "q = (1/9, 0, 0)", "equivalent_wavevectors": 6, "frequency_cm-1": 36, "speed_km_per_s": 4.0, "lifetime_ps": 10, "percent_of_heat": 4.1}, {"branch": 24, "at": "q = (1/9, 0, 1/3)", "equivalent_wavevectors": 12, "frequency_cm-1": 122, "speed_km_per_s": 4.4, "lifetime_ps": 5.5, "percent_of_heat": 3.6}, {"branch": 10, "at": "q = (1/9, 0, 1/3)", "equivalent_wavevectors": 12, "frequency_cm-1": 67, "speed_km_per_s": 4.0, "lifetime_ps": 5.0, "percent_of_heat": 2.7}, {"branch": 10, "at": "q = (1/9, 1/9, 1/3)", "equivalent_wavevectors": 6, "frequency_cm-1": 71, "speed_km_per_s": 4.2, "lifetime_ps": 7.8, "percent_of_heat": 2.7}, {"branch": 11, "at": "q = (0, 0, 1/3)", "equivalent_wavevectors": 2, "frequency_cm-1": 66, "speed_km_per_s": 5.4, "lifetime_ps": 6.9, "percent_of_heat": 2.4}, {"branch": 2, "at": "q = (1/9, 0, 1/3)", "equivalent_wavevectors": 12, "frequency_cm-1": 31, "speed_km_per_s": 1.9, "lifetime_ps": 11, "percent_of_heat": 2.0}], "heat_capacity_weighted_anharmonic_linewidth_percent_of_frequency": 3.1, "cubic_forces_at_classical_thermal_displacements_percent_of_harmonic": 19, "four_phonon_percent_of_heat_carrying_phonons_scattering": 23, "tunnelling_percent_of_conductivity": 17}, "ground_state": {"method": "r²SCAN", "program": "dft", "energy_above_hull_meV_per_atom": 0, "magnetic_order": "none"}, "notes_on_the_results": {"notes": ["The conductivity would be 34% higher without four-phonon scattering, and unchanged in the relaxation-time approximation.", "Our own correction for the longest sound waves, which phono3py's mesh samples poorly, gives 9% of the conductivity.", "The grains' walls are taken to scatter every phonon. The conductivity in grains includes 0.38 W/(m K) of tunnelling, which was calculated again with the walls' scattering added to the modes' widths. The values by axis within one grain include tunnelling.", "Tunnelling isn't calculated again for the mean values without four-phonon scattering and with one isotope of each element, but is held at 0.38 W/(m K).", "By the fitted force constants, the lowest optical mode at Γ is 36 cm⁻¹, moving the atoms mostly perpendicular to c, with 46% of its kinetic energy on Ag (46% on Ag1), 28% on Sb and 20% on O; and the lowest mode of the waves that double the cell, at A, is 20 cm⁻¹, moving the atoms mostly perpendicular to c, with 65% of its kinetic energy on Ag (35% on Ag2 and 31% on Ag1), 17% on Sb and 14% on O. Under 40 cm⁻¹ the fit can be off by tens of cm⁻¹, and can hide a weak instability. A mode can be low because its atoms are heavy, so these shares needn't show which atom is held most loosely.", "A separate calculation of its harmonic spectrum, by frozen waves, found no imaginary mode at its own wavevectors.", "The remaining notes are on the crystal's structure and ground state.", "The ground state's band edges weren't searched for again with spin–orbit coupling, so its gap with that may be too wide."]}, "run_times": {"this_property": ["Drawing of randomly displaced supercells: 2 s on 4 vCPUs (AMD EPYC).", "r²SCAN single point, 58 runs: from 26 s (78 atoms, 18 k-points) to 6.9 min (130 atoms, 36 k-points) on 16 vCPUs, summing to 2.0 h.", "r²SCAN DFPT permittivity and Born charges with their ground state (26 atoms, 147 k-points, further k-points of its own for the field's response): 4.9 min on 16 vCPUs (Intel Xeon).", "phono3py and FourPhonon, phonon Boltzmann transport with three-phonon scattering and randomly sampled four-phonon processes, after a fit of force constants to given forces (26 atoms, 243 three-phonon q-points): 6.2 min on 16 vCPUs (AMD EPYC).", "Together these used 34 vCPU-hours."]}}